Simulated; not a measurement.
{"material": "Fm-3m CeO₂(110) on Pnma MoO₃(100)", "family": "junctions of semiconductors and insulators", "design": {"substrate": "MoO3", "film": "CeO2", "fit": 1}, "method": "One abrupt interface between two stoichiometric slabs in vacuum, at 0 K, with the film strained to the substrate. Indices are on the axes of each space group's standard setting. Each crystal was relaxed beforehand in r²SCAN+rVV10 in VASP. The learned potential PET-MAD ranked its faces and endings, and with D3 chose the arrangement, and but for magnetic metals and some other magnets set the film's thinning and inner displacements and each slab's far face, which DFT holds as they are. r²SCAN+rVV10 in our DFT code (PAW, 480 eV, dipole correction) relaxed up to 6 Å on each side of the interface, and the same atoms of each slab alone, for up to three pairs of endings. The values are those of the pair with the highest work of separation less the cost of its two cuts, which is the potential's less what the bare slabs gain in DFT. Band edges are those of the unstrained bulk crystals in HSE06, plus any spin–orbit shift from r²SCAN in VASP, lined up by the atoms' potentials in each slab's middle, and followed to the interface along any field there.", "check_against_measurements": {"summary": "The valence offsets were compared with published measurements on 103 pairs, whatever face was measured, and the conduction offsets on 40, many of them derived from measured gaps. They were 0.91 and 0.93 eV off (root mean square). Half of the valence offsets were within 0.38 eV, but 19 missed by over 1 eV, and the worst by 3.9 eV. Sorted afterwards, those with a face that is said to be made neutral by a partly filled plane, or with a warning of a field, did no better than predicting no change, and those with a gap of over 6 eV were about 1.2 eV off. The work and the dipole are unchecked. About a fifth of the library was added after this comparison: most of its magnets, ordered alloys and semimetals, every crystal of over 24 atoms, and those with Pr, Nd or a noble gas.", "properties": {"valence offset": {"bar": "missed, with a mean error in a change of 0.92 eV, against a bar of 0.35 and 1.76 for predicting no change", "least_change_taken_as_resolved": "0.95 eV"}, "conduction offset": {"bar": "missed, with a mean error in a change of 0.70 eV, against a bar of 0.35 and 1.42 for predicting no change", "least_change_taken_as_resolved": "0.95 eV"}}}, "warnings": ["Nothing tests how far the two crystals would react in time, or whether this interface could be grown. Other faces, endings or oxygen contents can give very different values."], "caution": "Some of these results are doubtful; see the notes after them.", "substrate": {"formula": "MoO3", "space_group": "Pnma", "lattice_lengths_A": [13.616, 3.687, 3.901], "face": "(100)", "cells_in_the_ending": 1, "outer_planes_before_relaxing": "O, MoO at 1.8 Å, O at 2.2 Å", "on_the_relaxed_bare_face": "each element's outermost atom lies at a depth of 0.0 Å for O and 1.7 Å for Mo", "hse06_gap_eV": 3.2, "r2scan_rvv10_gap_without_spin_orbit_coupling_eV": 2.25, "spin_orbit_coupling_included": true, "bare_ionisation_energy_eV": 9.58, "bare_electron_affinity_eV": 6.37}, "film": {"formula": "CeO2", "space_group": "Fm-3m", "lattice_lengths_A": [5.422, 5.422, 5.422], "face": "(110)", "cells_in_the_ending": 1, "outer_planes_before_relaxing": "CeO₂, CeO₂ at 1.9 Å", "on_the_relaxed_bare_face": "each element's outermost atom lies at a depth of 0.0 Å for O and 0.1 Å for Ce", "note": "The lattice lengths are the unstrained crystal's, and the bare levels the strained film's.", "hse06_gap_eV": 3.48, "r2scan_rvv10_gap_without_spin_orbit_coupling_eV": 2.23, "spin_orbit_coupling_included": true, "bare_ionisation_energy_eV": 6.16, "bare_electron_affinity_eV": 2.68}, "fit": "2 cells of CeO₂(110) on 3 of MoO₃(100), with [1-10] along [001], in 43.2 Å² and 132 atoms; the film is strained by +2.0% and +1.8% in the plane and −1.5% along its normal", "values": {"valence_offset_eV": 2.16, "conduction_offset_eV": 2.44, "work_of_separation_J_per_m2": 0.44, "shortest_distance_across_A": 2.58, "interface_dipole_eV": -1.26, "alignment": "staggered (type II), with the lower conduction edge in MoO₃ and the higher valence edge in CeO₂"}, "standard_errors": {}, "definitions": {"valence_offset_eV": "The film's valence edge less the substrate's.", "conduction_offset_eV": "The film's conduction edge less the substrate's.", "work_of_separation_J_per_m2": "The energy to part the interface into two relaxed slabs, with the film still strained.", "shortest_distance_across_A": "The shortest distance between an atom of the substrate and one of the film.", "interface_dipole_eV": "How far joining raises the film's levels against the substrate's, from where a common vacuum level puts them."}, "search": ["the learned potential PET-MAD, with D3's dispersion, relaxed 32 placings, and has a work of separation of 0.89 J/m² for this one", "MoO₃ ends, before relaxing and in one cell of its face, in O, MoO at 1.8 Å, O at 2.2 Å", "CeO₂ ends, before relaxing and in one cell of its face, in CeO₂, CeO₂ at 1.9 Å"], "other_endings": [], "bonding": "shortest distance across 2.58 Å (Ce–O, the film's atom first); contacts within 1.17 times their covalent radii and 0.7 Å of both atoms' shortest: Ce–O 4.6 per nm² at 2.58–2.70 Å", "structure": {"cell_A": [[0.0, 3.901, 0.0], [-11.061, 0.0, 0.0], [0.0, 0.0, 53.76]], "symbols": "O Mo O O O O Mo O O Mo O O O O Mo O O Mo O O O O Mo O O Mo O O O O Mo O O Mo O O O O Mo O O Mo O O O O Mo O O Mo O O O O Mo O O Mo O O O O Mo O O Mo O O O O Mo O Ce O O Ce O O Ce O O Ce O O Ce O O Ce O O Ce O O Ce O O Ce O O Ce O O Ce O O Ce O O Ce O O Ce O O Ce O O Ce O O Ce O O Ce O O Ce O O Ce O O", "substrate_atoms": 72, "positions_from_the_learned_potential_A": [[-6.45, 0.11, 7.36], [-6.45, 0.28, 9.01], [-6.46, 2.02, 9.23], [-4.61, 3.89, 9.55], [-6.46, 0.0, 11.39], [-4.61, 1.88, 11.69], [-4.61, 3.61, 11.92], [-4.61, 3.77, 13.58], [-6.45, 1.82, 14.18], [-6.45, 1.65, 15.85], [-6.45, 3.82, 16.07], [-4.61, 1.95, 16.38], [-6.45, 1.95, 18.2], [-4.61, 0.08, 18.5], [-4.61, 2.25, 18.73], [-4.61, 2.08, 20.39], [-6.45, 0.13, 20.99], [-6.45, 0.27, 22.64], [-6.47, 2.0, 22.91], [-4.62, 3.89, 23.21], [-6.44, 3.88, 25.16], [-4.61, 1.87, 25.47], [-4.6, 3.6, 25.68], [-4.52, 3.77, 27.35], [-2.77, 0.11, 7.36], [-2.77, 0.28, 9.01], [-2.77, 2.02, 9.23], [-0.93, 3.89, 9.55], [-2.77, 0.0, 11.39], [-0.93, 1.88, 11.69], [-0.92, 3.61, 11.92], [-0.92, 3.77, 13.58], [-2.77, 1.82, 14.18], [-2.77, 1.65, 15.85], [-2.77, 3.82, 16.07], [-0.92, 1.95, 16.38], [-2.77, 1.95, 18.2], [-0.92, 0.08, 18.5], [-0.92, 2.25, 18.73], [-0.92, 2.08, 20.39], [-2.77, 0.13, 20.99], [-2.77, 0.27, 22.64], [-2.77, 2.0, 22.91], [-0.92, 3.88, 23.19], [-2.76, 3.88, 25.12], [-0.92, 1.86, 25.46], [-0.94, 3.58, 25.68], [-1.07, 3.76, 27.36], [-10.14, 0.11, 7.36], [-10.14, 0.28, 9.01], [-10.14, 2.02, 9.23], [-8.3, 3.89, 9.55], [-10.14, 0.0, 11.39], [-8.3, 1.88, 11.69], [-8.3, 3.61, 11.92], [-8.3, 3.77, 13.58], [-10.14, 1.82, 14.18], [-10.14, 1.65, 15.85], [-10.14, 3.82, 16.07], [-8.3, 1.95, 16.38], [-10.14, 1.95, 18.2], [-8.3, 0.08, 18.5], [-8.3, 2.25, 18.73], [-8.3, 2.08, 20.39], [-10.14, 0.13, 20.99], [-10.15, 0.27, 22.64], [-10.13, 2.0, 22.91], [-8.3, 3.88, 23.29], [-10.17, 3.88, 25.17], [-8.31, 1.86, 25.38], [-8.3, 3.58, 25.56], [-8.25, 3.78, 27.25], [-10.49, 1.85, 46.27], [-9.19, 3.79, 46.4], [-0.72, 3.8, 46.4], [-2.2, 3.8, 44.7], [-0.82, 1.84, 44.57], [-9.12, 1.84, 44.57], [-10.49, 1.85, 42.64], [-9.12, 3.79, 42.69], [-0.81, 3.79, 42.69], [-2.2, 3.79, 40.82], [-0.82, 1.84, 40.82], [-9.11, 1.84, 40.82], [-10.49, 1.84, 38.93], [-9.11, 3.79, 38.93], [-0.81, 3.79, 38.93], [-2.2, 3.79, 37.04], [-0.82, 1.84, 37.04], [-9.11, 1.84, 37.04], [-10.49, 1.84, 35.15], [-9.11, 3.79, 35.15], [-0.81, 3.79, 35.15], [-2.2, 3.8, 33.31], [-0.83, 1.84, 33.3], [-9.11, 1.84, 33.3], [-10.5, 1.84, 31.28], [-9.11, 3.79, 31.43], [-0.82, 3.79, 31.43], [-2.2, 3.84, 29.68], [-0.92, 1.83, 29.65], [-9.02, 1.84, 29.64], [-4.96, 1.85, 46.27], [-3.66, 3.79, 46.4], [-6.25, 3.8, 46.4], [-7.73, 3.8, 44.7], [-6.35, 1.84, 44.57], [-3.59, 1.84, 44.57], [-4.96, 1.85, 42.64], [-3.59, 3.79, 42.69], [-6.34, 3.79, 42.69], [-7.73, 3.79, 40.82], [-6.35, 1.84, 40.82], [-3.58, 1.84, 40.82], [-4.96, 1.84, 38.93], [-3.58, 3.79, 38.93], [-6.34, 3.79, 38.93], [-7.73, 3.79, 37.04], [-6.35, 1.84, 37.04], [-3.58, 1.84, 37.04], [-4.96, 1.84, 35.15], [-3.58, 3.79, 35.15], [-6.34, 3.79, 35.15], [-7.73, 3.8, 33.32], [-6.36, 1.84, 33.29], [-3.58, 1.84, 33.29], [-4.96, 1.85, 31.26], [-3.59, 3.8, 31.42], [-6.34, 3.79, 31.43], [-7.73, 3.81, 29.68], [-6.44, 1.84, 29.61], [-3.48, 1.84, 29.62]], "relaxed_positions_A": [[-6.45, 0.11, 7.36], [-6.45, 0.28, 9.01], [-6.46, 2.02, 9.23], [-4.61, 3.89, 9.55], [-6.46, 0.0, 11.39], [-4.61, 1.88, 11.69], [-4.61, 3.61, 11.92], [-4.61, 3.77, 13.58], [-6.45, 1.82, 14.18], [-6.45, 1.65, 15.85], [-6.45, 3.82, 16.07], [-4.61, 1.95, 16.38], [-6.45, 1.95, 18.2], [-4.61, 0.08, 18.5], [-4.61, 2.25, 18.73], [-4.61, 2.08, 20.39], [-6.45, 0.13, 20.99], [-6.45, 0.3, 22.65], [-6.46, 2.03, 22.87], [-4.61, 3.92, 23.17], [-6.46, 3.89, 24.99], [-4.62, 1.89, 25.35], [-4.6, 3.64, 25.56], [-4.54, 3.79, 27.22], [-2.77, 0.11, 7.36], [-2.77, 0.28, 9.01], [-2.77, 2.02, 9.23], [-0.93, 3.89, 9.55], [-2.77, 0.0, 11.39], [-0.93, 1.88, 11.69], [-0.92, 3.61, 11.92], [-0.92, 3.77, 13.58], [-2.77, 1.82, 14.18], [-2.77, 1.65, 15.85], [-2.77, 3.82, 16.07], [-0.92, 1.95, 16.38], [-2.77, 1.95, 18.2], [-0.92, 0.08, 18.5], [-0.92, 2.25, 18.73], [-0.92, 2.08, 20.39], [-2.77, 0.13, 20.99], [-2.77, 0.31, 22.65], [-2.76, 2.04, 22.87], [-0.92, 3.91, 23.19], [-2.77, 3.88, 24.97], [-0.92, 1.88, 25.34], [-0.94, 3.63, 25.53], [-1.08, 3.79, 27.2], [-10.14, 0.11, 7.36], [-10.14, 0.28, 9.01], [-10.14, 2.02, 9.23], [-8.3, 3.89, 9.55], [-10.14, 0.0, 11.39], [-8.3, 1.88, 11.69], [-8.3, 3.61, 11.92], [-8.3, 3.77, 13.58], [-10.14, 1.82, 14.18], [-10.14, 1.65, 15.85], [-10.14, 3.82, 16.07], [-8.3, 1.95, 16.38], [-10.14, 1.95, 18.2], [-8.3, 0.08, 18.5], [-8.3, 2.25, 18.73], [-8.3, 2.08, 20.39], [-10.14, 0.13, 20.99], [-10.14, 0.3, 22.65], [-10.14, 2.03, 22.87], [-8.3, 3.91, 23.2], [-10.14, 3.89, 25.02], [-8.3, 1.87, 25.32], [-8.29, 3.61, 25.5], [-8.24, 3.79, 27.18], [-10.47, 1.88, 46.31], [-9.17, 3.82, 46.43], [-0.7, 3.83, 46.44], [-2.18, 3.83, 44.74], [-0.8, 1.87, 44.61], [-9.1, 1.87, 44.61], [-10.47, 1.88, 42.67], [-9.09, 3.82, 42.73], [-0.79, 3.82, 42.72], [-2.18, 3.82, 40.85], [-0.8, 1.87, 40.85], [-9.09, 1.87, 40.85], [-10.47, 1.87, 38.96], [-9.09, 3.82, 38.96], [-0.79, 3.82, 38.96], [-2.18, 3.82, 37.08], [-0.8, 1.87, 37.08], [-9.09, 1.87, 37.08], [-10.47, 1.87, 35.19], [-9.09, 3.82, 35.19], [-0.79, 3.82, 35.19], [-2.18, 3.83, 33.33], [-0.8, 1.87, 33.3], [-9.08, 1.87, 33.31], [-10.47, 1.88, 31.34], [-9.09, 3.83, 31.44], [-0.8, 3.83, 31.42], [-2.17, 3.8, 29.67], [-0.88, 1.88, 29.6], [-9.0, 1.87, 29.61], [-4.94, 1.88, 46.31], [-3.64, 3.82, 46.43], [-6.23, 3.83, 46.44], [-7.71, 3.83, 44.74], [-6.33, 1.87, 44.61], [-3.57, 1.87, 44.61], [-4.94, 1.88, 42.67], [-3.56, 3.82, 42.73], [-6.32, 3.82, 42.72], [-7.71, 3.82, 40.85], [-6.33, 1.87, 40.85], [-3.56, 1.87, 40.85], [-4.94, 1.87, 38.96], [-3.56, 3.82, 38.96], [-6.32, 3.82, 38.96], [-7.71, 3.82, 37.08], [-6.33, 1.87, 37.08], [-3.56, 1.87, 37.08], [-4.94, 1.87, 35.19], [-3.56, 3.82, 35.19], [-6.32, 3.82, 35.19], [-7.7, 3.82, 33.34], [-6.33, 1.87, 33.31], [-3.55, 1.87, 33.3], [-4.94, 1.88, 31.33], [-3.56, 3.82, 31.41], [-6.32, 3.83, 31.43], [-7.71, 3.84, 29.7], [-6.41, 1.87, 29.58], [-3.45, 1.88, 29.57]], "largest_force_eV_per_A": 0.071}, "notes_on_the_results": {"warnings": ["The joined cell has next to no gap in r²SCAN, so the offsets depend on how the states there are filled."]}, "run_times": ["structure search with the learned potential PET-MAD and D3 (132 atoms): 249 s on 16 vCPUs (AMD EPYC).", "r²SCAN+rVV10 potentials and edges of a bulk crystal in our DFT code (16 atoms): 6 s on 16 vCPUs (AMD EPYC).", "HSE06 band edges of a bulk crystal in our DFT code (16 atoms): 13 s on 16 vCPUs (Intel Xeon).", "r²SCAN+rVV10 potentials and edges of a bulk crystal in our DFT code (3 atoms): 14 s on 16 vCPUs (AMD EPYC).", "HSE06 band edges of a bulk crystal in our DFT code (3 atoms): 74 s on 16 vCPUs (AMD EPYC).", "r²SCAN+rVV10 relaxation of a slab in our DFT code, 4 runs (60 to 132 atoms): 909 to 5,628 s each on 16 vCPUs (Intel Xeon).", "r²SCAN+rVV10 single point of a slab in our DFT code, 2 runs (60 to 132 atoms): 245 to 2,247 s each on 16 vCPUs (Intel Xeon).", "r²SCAN+rVV10 relaxation of a slab in our DFT code (72 atoms): 99 s on 16 vCPUs (Intel Xeon).", "r²SCAN+rVV10 single point of a slab in our DFT code (72 atoms): 44 s on 16 vCPUs (Intel Xeon)."]}